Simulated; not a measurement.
{"material": "Pnma Zr₃N₄(100) on P-3m1 Er₂O₂Se(0001)", "family": "junctions of semiconductors and insulators", "design": {"substrate": "Er2O2Se", "film": "Zr3N4", "fit": 1}, "method": "One abrupt interface between two stoichiometric slabs in vacuum, at 0 K, with the film strained to the substrate. Indices are on the axes of each space group's standard setting. Each crystal was relaxed beforehand in r²SCAN+rVV10 in VASP. The learned potential PET-MAD ranked its faces and endings, and with D3 chose the arrangement, and but for magnetic metals and some other magnets set the film's thinning and inner displacements and each slab's far face, which DFT holds as they are. r²SCAN+rVV10 in our DFT code (PAW, 480 eV, dipole correction) relaxed up to 6 Å on each side of the interface, and the same atoms of each slab alone, for up to three pairs of endings. The values are those of the pair with the highest work of separation less the cost of its two cuts, which is the potential's less what the bare slabs gain in DFT. Band edges are those of the unstrained bulk crystals in HSE06, plus any spin–orbit shift from r²SCAN in VASP, lined up by the atoms' potentials in each slab's middle, and followed to the interface along any field there.", "check_against_measurements": {"summary": "The valence offsets were compared with published measurements on 103 pairs, whatever face was measured, and the conduction offsets on 40, many of them derived from measured gaps. They were 0.91 and 0.93 eV off (root mean square). Half of the valence offsets were within 0.38 eV, but 19 missed by over 1 eV, and the worst by 3.9 eV. Sorted afterwards, those with a face that is said to be made neutral by a partly filled plane, or with a warning of a field, did no better than predicting no change, and those with a gap of over 6 eV were about 1.2 eV off. The work and the dipole are unchecked. About a fifth of the library was added after this comparison: most of its magnets, ordered alloys and semimetals, every crystal of over 24 atoms, and those with Pr, Nd or a noble gas.", "properties": {"valence offset": {"bar": "missed, with a mean error in a change of 0.92 eV, against a bar of 0.35 and 1.76 for predicting no change", "least_change_taken_as_resolved": "0.95 eV"}, "conduction offset": {"bar": "missed, with a mean error in a change of 0.70 eV, against a bar of 0.35 and 1.42 for predicting no change", "least_change_taken_as_resolved": "0.95 eV"}}}, "known_limit": "Where our DFT code holds a lanthanide's 4f shell in the core, it uses pslibrary's PAW files with an added f projector. That projector was set by agreement with VASP, so a repeat in VASP isn't wholly independent.", "warnings": ["The 4f electrons of Er are held in the core, as for a trivalent atom, by pslibrary's PAW files with an added f projector that was set by agreement with VASP.", "Only those faces of Zr₃N₄ that have small cells were tried, so it may have one of lower energy.", "Nothing tests how far the two crystals would react in time, or whether this interface could be grown. Other faces, endings or oxygen contents can give very different values."], "caution": "Some of these results are doubtful; see the notes after them.", "substrate": {"formula": "Er2O2Se", "space_group": "P-3m1", "lattice_lengths_A": [3.767, 3.767, 6.712], "face": "(0001)", "cells_in_the_ending": 1, "outer_planes_before_relaxing": "O, Er at 0.6 Å, Se at 2.5 Å", "on_the_relaxed_bare_face": "each element's outermost atom lies at a depth of 0.0 Å for O, 0.6 Å for Er and 2.5 Å for Se", "hse06_gap_eV": 2.97, "r2scan_rvv10_gap_without_spin_orbit_coupling_eV": 2.5, "spin_orbit_coupling_included": true, "bare_ionisation_energy_eV": 4.83, "bare_electron_affinity_eV": 1.86}, "film": {"formula": "Zr3N4", "space_group": "Pnma", "lattice_lengths_A": [9.764, 3.279, 10.813], "face": "(100)", "cells_in_the_ending": 1, "outer_planes_before_relaxing": "N, Zr at 0.7 Å, ZrN at 1.1 Å, N at 1.5 Å (the cut goes through a plane of N₂, and leaves it partly filled, with N)", "on_the_relaxed_bare_face": "each element's outermost atom lies at a depth of 0.0 Å for N and 0.3 Å for Zr", "note": "The lattice lengths are the unstrained crystal's, and the bare levels the strained film's.", "hse06_gap_eV": 1.95, "r2scan_rvv10_gap_without_spin_orbit_coupling_eV": 1.4, "spin_orbit_coupling_included": true, "bare_ionisation_energy_eV": 5.55, "bare_electron_affinity_eV": 3.6}, "fit": "2 cells of Zr₃N₄(100) on 6 of Er₂O₂Se(0001), with [010] along [1-100], in 73.7 Å² and 230 atoms; the film is strained by +4.5% and −0.5% in the plane and −2.3% along its normal", "values": {"valence_offset_eV": -0.64, "conduction_offset_eV": -1.65, "work_of_separation_J_per_m2": 1.68, "shortest_distance_across_A": 2.05, "interface_dipole_eV": 0.08, "alignment": "staggered (type II), with the lower conduction edge in Zr₃N₄ and the higher valence edge in Er₂O₂Se"}, "standard_errors": {}, "definitions": {"valence_offset_eV": "The film's valence edge less the substrate's.", "conduction_offset_eV": "The film's conduction edge less the substrate's.", "work_of_separation_J_per_m2": "The energy to part the interface into two relaxed slabs, with the film still strained.", "shortest_distance_across_A": "The shortest distance between an atom of the substrate and one of the film.", "interface_dipole_eV": "How far joining raises the film's levels against the substrate's, from where a common vacuum level puts them."}, "search": ["the learned potential PET-MAD, with D3's dispersion, relaxed 48 placings of 3 pairs of endings, and has a work of separation of 1.64 J/m² for this one", "Er₂O₂Se ends, before relaxing and in one cell of its face, in O, Er at 0.6 Å, Se at 2.5 Å", "Zr₃N₄ ends, before relaxing and in one cell of its face, in N, Zr at 0.7 Å, ZrN at 1.1 Å, N at 1.5 Å (the cut goes through a plane of N₂, and leaves it partly filled, with N)", "the potential has no spin, and was given Y in place of Er"], "other_endings": ["in the same DFT with Zr₃N₄ ending in ZrN, N at 0.9 Å, ZrN at 1.3 Å, Zr at 1.6 Å (the cut goes through a plane of ZrN₂, and leaves it partly filled, with ZrN), which ranks 0.17 J/m² behind: valence offset −0.60 eV, conduction offset −1.62 eV, dipole −0.04 eV and work of separation 1.47 J/m², with a bare ionisation energy of 5.39 eV for Zr₃N₄ and Zr–O nearest across (its joined cell's furthest atom, of Er, moved 1.40 Å; less sure, for a rearranged joined cell)", "in the same DFT with Zr₃N₄ ending in ZrN, N at 1.2 Å, ZrN at 1.6 Å, Zr at 1.9 Å (the cut goes through a plane of ZrN₂, and leaves it partly filled, with ZrN), which ranks 0.72 J/m² behind: valence offset −0.24 eV, conduction offset −1.26 eV, dipole +0.68 eV and work of separation 0.93 J/m², with a bare ionisation energy of 5.76 eV for Zr₃N₄ and Zr–O nearest across (its joined cell's furthest atom, of O, moved 1.74 Å; less sure, for a rearranged joined cell)"], "bonding": "shortest distance across 2.05 Å (Zr–O, the film's atom first); contacts within 1.17 times their covalent radii and 0.7 Å of both atoms' shortest: Zr–O 5.4 per nm² at 2.05–2.28 Å, N–Er 6.8 per nm² at 2.19–2.74 Å", "structure": {"cell_A": [[0.0, 6.525, 0.0], [-11.302, 0.0, 0.0], [0.0, 0.0, 57.6]], "symbols": "O Er Se Er O O Er Se Er O O Er Se Er O O Er Se Er O O Er Se Er O O Er Se Er O O Er Se Er O O Er Se Er O O Er Se Er O O Er Se Er O O Er Se Er O O Er Se Er O O Er Se Er O O Er Se Er O O Er Se Er O O Er Se Er O O Er Se Er O O Er Se Er O N Zr N Zr N Zr N N Zr N Zr N Zr N N Zr N Zr N Zr N N Zr N Zr N Zr N N Zr N Zr N Zr N N Zr N Zr N Zr N N Zr N Zr N Zr N N Zr N Zr N Zr N N Zr N Zr N Zr N N Zr N Zr N Zr N N Zr N Zr N Zr N N Zr N Zr N Zr N N Zr N Zr N Zr N N Zr N Zr N Zr N N Zr N Zr N Zr N N Zr N Zr N Zr N N Zr N Zr N Zr N N Zr N Zr N Zr N N Zr N Zr N Zr N N Zr N Zr N Zr N", "substrate_atoms": 90, "positions_from_the_learned_potential_A": [[-7.53, 2.17, 7.18], [-5.65, 1.09, 7.76], [-7.53, 0.0, 9.77], [-7.54, 2.17, 11.77], [-5.65, 1.09, 12.36], [-7.53, 2.17, 14.05], [-5.65, 1.09, 14.6], [-7.53, -0.0, 16.56], [-7.53, 2.17, 18.52], [-5.65, 1.09, 19.08], [-7.53, 2.17, 20.76], [-5.66, 1.09, 21.37], [-7.58, 6.5, 23.38], [-7.5, 2.14, 25.35], [-5.67, 1.02, 25.61], [-9.42, 5.44, 7.18], [-7.54, 4.35, 7.76], [-9.42, 3.26, 9.77], [-9.42, 5.44, 11.77], [-7.53, 4.35, 12.36], [-9.42, 5.44, 14.05], [-7.53, 4.35, 14.6], [-9.42, 3.26, 16.56], [-9.42, 5.44, 18.52], [-7.53, 4.35, 19.08], [-9.42, 5.44, 20.76], [-7.54, 4.36, 21.37], [-9.47, 3.21, 23.41], [-9.51, 5.44, 25.24], [-8.15, 4.12, 26.21], [-3.77, 2.17, 7.18], [-1.88, 1.09, 7.76], [-3.77, 0.0, 9.77], [-3.77, 2.17, 11.77], [-1.88, 1.09, 12.36], [-3.77, 2.17, 14.05], [-1.88, 1.09, 14.6], [-3.77, -0.0, 16.56], [-3.77, 2.17, 18.52], [-1.88, 1.09, 19.08], [-3.77, 2.17, 20.76], [-1.89, 1.09, 21.33], [-3.79, 6.51, 23.27], [-3.86, 2.14, 25.2], [-1.96, 0.97, 25.91], [-5.65, 5.44, 7.18], [-3.77, 4.35, 7.76], [-5.65, 3.26, 9.77], [-5.65, 5.44, 11.77], [-3.77, 4.35, 12.36], [-5.65, 5.44, 14.05], [-3.77, 4.35, 14.6], [-5.65, 3.26, 16.56], [-5.65, 5.44, 18.52], [-3.77, 4.35, 19.08], [-5.65, 5.44, 20.76], [-3.76, 4.35, 21.36], [-5.71, 3.4, 23.43], [-5.52, 5.5, 25.96], [-3.37, 4.24, 25.76], [-11.3, 2.17, 7.18], [-9.42, 1.09, 7.76], [-0.0, 0.0, 9.77], [-0.0, 2.17, 11.77], [-9.42, 1.09, 12.36], [-0.0, 2.17, 14.05], [-9.42, 1.09, 14.6], [0.0, 0.0, 16.56], [-0.0, 2.17, 18.52], [-9.42, 1.09, 19.08], [-0.0, 2.17, 20.76], [-9.4, 1.1, 21.34], [-11.24, 0.13, 23.33], [-0.06, 2.22, 25.85], [-9.27, 0.96, 26.37], [-1.88, 5.44, 7.18], [-0.0, 4.35, 7.76], [-1.88, 3.26, 9.77], [-1.89, 5.44, 11.77], [-0.0, 4.35, 12.36], [-1.88, 5.44, 14.05], [-0.0, 4.35, 14.6], [-1.88, 3.26, 16.56], [-1.88, 5.44, 18.52], [-0.0, 4.35, 19.08], [-1.88, 5.44, 20.76], [-11.3, 4.34, 21.35], [-1.8, 3.18, 23.3], [-1.79, 5.45, 24.95], [-0.05, 4.4, 25.97], [-9.72, 0.81, 50.42], [-8.55, 5.71, 50.09], [-1.23, 0.82, 50.02], [-2.31, 5.71, 49.45], [-6.85, 0.81, 49.54], [-5.59, 5.7, 48.75], [-3.93, 0.81, 48.79], [-9.45, 5.7, 48.23], [-10.94, 0.82, 48.67], [-1.3, 5.72, 47.59], [-8.24, 0.81, 47.07], [-6.79, 5.7, 47.12], [-2.93, 0.81, 46.72], [-10.22, 0.82, 46.02], [-4.06, 5.7, 46.11], [-0.15, 5.74, 45.46], [-7.47, 0.81, 45.12], [-6.07, 5.68, 45.14], [-1.78, 0.8, 44.78], [-3.24, 5.7, 43.87], [-4.77, 0.81, 43.94], [-10.42, 5.7, 43.55], [-8.89, 0.8, 43.61], [-7.43, 5.7, 42.7], [-0.42, 0.79, 42.35], [-1.82, 5.7, 42.37], [-5.8, 0.84, 42.02], [-9.72, 0.79, 41.29], [-4.57, 5.7, 41.42], [-8.49, 5.64, 40.69], [-1.17, 0.79, 40.35], [-2.57, 5.7, 40.37], [-6.87, 0.8, 40.01], [-5.4, 5.69, 39.1], [-3.87, 0.79, 39.17], [-9.52, 5.69, 38.78], [-11.06, 0.8, 38.84], [-1.22, 5.69, 37.93], [-8.22, 0.81, 37.58], [-6.83, 5.69, 37.59], [-2.84, 0.75, 37.25], [-10.23, 0.81, 36.52], [-4.07, 5.69, 36.65], [-0.15, 5.74, 35.92], [-7.47, 0.81, 35.58], [-6.07, 5.68, 35.6], [-1.78, 0.8, 35.24], [-3.24, 5.7, 34.33], [-4.77, 0.81, 34.4], [-10.42, 5.7, 34.01], [-8.89, 0.8, 34.07], [-7.43, 5.7, 33.16], [-0.42, 0.79, 32.8], [-1.82, 5.7, 32.82], [-5.75, 0.82, 32.46], [-9.75, 0.8, 31.71], [-4.57, 5.69, 31.9], [-8.52, 5.68, 31.2], [-1.15, 0.84, 30.83], [-2.53, 5.7, 30.84], [-6.92, 0.8, 30.35], [-5.32, 5.72, 29.49], [-3.79, 0.86, 29.85], [-9.55, 5.68, 29.11], [-11.06, 0.82, 29.37], [-1.28, 5.68, 28.58], [-8.04, 0.78, 28.34], [-6.77, 5.72, 27.92], [-2.69, 0.8, 27.97], [-4.1, 5.81, 27.66], [-9.72, 4.07, 50.42], [-8.55, 2.44, 50.09], [-1.23, 4.08, 50.02], [-2.31, 2.45, 49.45], [-6.85, 4.07, 49.54], [-5.59, 2.44, 48.75], [-3.93, 4.07, 48.79], [-9.45, 2.44, 48.23], [-10.94, 4.08, 48.67], [-1.3, 2.45, 47.59], [-8.24, 4.07, 47.07], [-6.79, 2.43, 47.12], [-2.93, 4.07, 46.72], [-10.22, 4.08, 46.02], [-4.06, 2.44, 46.11], [-0.15, 2.48, 45.46], [-7.47, 4.07, 45.12], [-6.07, 2.42, 45.14], [-1.78, 4.06, 44.78], [-3.24, 2.44, 43.87], [-4.77, 4.07, 43.94], [-10.42, 2.44, 43.55], [-8.89, 4.06, 43.61], [-7.43, 2.44, 42.7], [-0.42, 4.05, 42.35], [-1.82, 2.44, 42.37], [-5.8, 4.11, 42.02], [-9.72, 4.05, 41.29], [-4.57, 2.44, 41.42], [-8.49, 2.38, 40.69], [-1.17, 4.05, 40.35], [-2.57, 2.44, 40.37], [-6.87, 4.06, 40.01], [-5.4, 2.43, 39.1], [-3.87, 4.06, 39.17], [-9.52, 2.42, 38.78], [-11.06, 4.06, 38.84], [-1.22, 2.43, 37.93], [-8.22, 4.08, 37.58], [-6.83, 2.43, 37.59], [-2.84, 4.01, 37.25], [-10.23, 4.07, 36.52], [-4.07, 2.42, 36.65], [-0.15, 2.48, 35.92], [-7.47, 4.07, 35.58], [-6.07, 2.42, 35.6], [-1.78, 4.06, 35.24], [-3.24, 2.44, 34.33], [-4.77, 4.07, 34.4], [-10.42, 2.44, 34.01], [-8.89, 4.06, 34.07], [-7.43, 2.44, 33.16], [-0.42, 4.05, 32.8], [-1.82, 2.44, 32.82], [-5.76, 4.07, 32.47], [-9.67, 4.07, 31.83], [-4.52, 2.45, 32.05], [-8.51, 2.44, 31.19], [-1.09, 4.01, 30.8], [-2.65, 2.44, 30.94], [-6.91, 4.06, 30.33], [-5.28, 2.42, 29.28], [-3.83, 4.04, 29.75], [-9.49, 2.46, 29.17], [-11.2, 4.08, 29.16], [-0.93, 2.38, 28.22], [-7.98, 4.04, 28.31], [-6.85, 2.37, 27.83], [-2.89, 4.12, 27.85], [-4.01, 2.38, 27.57]], "relaxed_positions_A": [[-7.53, 2.17, 7.18], [-5.65, 1.09, 7.76], [-7.53, 0.0, 9.77], [-7.54, 2.17, 11.77], [-5.65, 1.09, 12.36], [-7.53, 2.17, 14.05], [-5.65, 1.09, 14.6], [-7.53, 0.0, 16.56], [-7.53, 2.17, 18.52], [-5.65, 1.09, 19.08], [-7.53, 2.17, 20.76], [-5.66, 1.08, 21.33], [-7.58, 6.48, 23.33], [-7.5, 2.12, 25.24], [-5.65, 1.08, 25.52], [-9.42, 5.44, 7.18], [-7.54, 4.35, 7.76], [-9.42, 3.26, 9.77], [-9.42, 5.44, 11.77], [-7.53, 4.35, 12.36], [-9.42, 5.44, 14.05], [-7.53, 4.35, 14.6], [-9.42, 3.26, 16.56], [-9.42, 5.44, 18.52], [-7.53, 4.35, 19.08], [-9.42, 5.44, 20.76], [-7.55, 4.36, 21.33], [-9.47, 3.21, 23.31], [-9.55, 5.43, 25.14], [-8.42, 3.96, 26.13], [-3.77, 2.17, 7.18], [-1.88, 1.09, 7.76], [-3.77, 0.0, 9.77], [-3.77, 2.17, 11.77], [-1.88, 1.09, 12.36], [-3.77, 2.17, 14.05], [-1.88, 1.09, 14.6], [-3.77, 0.0, 16.56], [-3.77, 2.17, 18.52], [-1.88, 1.09, 19.08], [-3.77, 2.17, 20.76], [-1.89, 1.09, 21.3], [-3.79, 6.51, 23.21], [-3.84, 2.17, 25.1], [-1.93, 1.01, 25.78], [-5.65, 5.44, 7.18], [-3.77, 4.35, 7.76], [-5.65, 3.26, 9.77], [-5.65, 5.44, 11.77], [-3.77, 4.35, 12.36], [-5.65, 5.44, 14.05], [-3.77, 4.35, 14.6], [-5.65, 3.26, 16.56], [-5.65, 5.44, 18.52], [-3.77, 4.35, 19.08], [-5.65, 5.44, 20.76], [-3.76, 4.35, 21.32], [-5.71, 3.4, 23.38], [-5.42, 5.57, 25.81], [-3.32, 4.25, 25.65], [-11.3, 2.17, 7.18], [-9.42, 1.09, 7.76], [-0.0, 0.0, 9.77], [-0.0, 2.17, 11.77], [-9.42, 1.09, 12.36], [0.0, 2.17, 14.05], [-9.42, 1.09, 14.6], [0.0, 0.0, 16.56], [0.0, 2.17, 18.52], [-9.42, 1.09, 19.08], [0.0, 2.17, 20.76], [-9.4, 1.09, 21.31], [-11.24, 0.13, 23.24], [-0.05, 2.27, 25.59], [-9.26, 0.91, 26.22], [-1.88, 5.44, 7.18], [-0.0, 4.35, 7.76], [-1.88, 3.26, 9.77], [-1.89, 5.44, 11.77], [0.0, 4.35, 12.36], [-1.88, 5.44, 14.05], [0.0, 4.35, 14.6], [-1.88, 3.26, 16.56], [-1.88, 5.44, 18.52], [0.0, 4.35, 19.08], [-1.88, 5.44, 20.76], [-11.3, 4.34, 21.31], [-1.81, 3.2, 23.22], [-1.78, 5.49, 24.86], [-0.1, 4.4, 25.81], [-9.67, 0.81, 50.29], [-8.5, 5.71, 49.97], [-1.18, 0.82, 49.89], [-2.26, 5.71, 49.32], [-6.8, 0.81, 49.41], [-5.54, 5.7, 48.62], [-3.88, 0.81, 48.66], [-9.4, 5.71, 48.1], [-10.89, 0.82, 48.54], [-1.25, 5.72, 47.46], [-8.19, 0.81, 46.94], [-6.74, 5.7, 47.0], [-2.88, 0.81, 46.59], [-10.17, 0.82, 45.89], [-4.01, 5.7, 45.98], [-0.1, 5.74, 45.34], [-7.42, 0.81, 45.0], [-6.02, 5.68, 45.01], [-1.73, 0.8, 44.66], [-3.19, 5.71, 43.75], [-4.72, 0.81, 43.81], [-10.37, 5.7, 43.42], [-8.84, 0.8, 43.49], [-7.38, 5.7, 42.58], [-0.37, 0.79, 42.22], [-1.77, 5.7, 42.24], [-5.75, 0.84, 41.89], [-9.67, 0.79, 41.16], [-4.52, 5.71, 41.3], [-8.44, 5.64, 40.57], [-1.12, 0.79, 40.22], [-2.52, 5.71, 40.24], [-6.82, 0.8, 39.88], [-5.35, 5.69, 38.97], [-3.82, 0.79, 39.04], [-9.47, 5.69, 38.65], [-11.01, 0.8, 38.71], [-1.17, 5.69, 37.81], [-8.17, 0.81, 37.45], [-6.78, 5.69, 37.47], [-2.79, 0.75, 37.12], [-10.18, 0.81, 36.4], [-4.02, 5.69, 36.53], [-0.1, 5.74, 35.79], [-7.42, 0.81, 35.45], [-6.02, 5.68, 35.47], [-1.73, 0.8, 35.12], [-3.19, 5.71, 34.21], [-4.72, 0.81, 34.27], [-10.37, 5.7, 33.88], [-8.84, 0.8, 33.94], [-7.38, 5.7, 33.04], [-0.37, 0.79, 32.68], [-1.77, 5.7, 32.7], [-5.7, 0.8, 32.33], [-9.7, 0.79, 31.57], [-4.51, 5.69, 31.81], [-8.48, 5.68, 31.04], [-1.13, 0.84, 30.71], [-2.52, 5.7, 30.72], [-6.88, 0.77, 30.19], [-5.33, 5.71, 29.31], [-3.79, 0.85, 29.72], [-9.52, 5.68, 28.98], [-11.06, 0.82, 29.24], [-1.24, 5.7, 28.46], [-8.05, 0.74, 28.14], [-6.78, 5.68, 27.7], [-2.7, 0.82, 27.84], [-4.08, 5.82, 27.52], [-9.67, 4.07, 50.29], [-8.5, 2.44, 49.97], [-1.18, 4.08, 49.89], [-2.26, 2.45, 49.32], [-6.8, 4.07, 49.41], [-5.54, 2.44, 48.62], [-3.88, 4.07, 48.66], [-9.4, 2.44, 48.1], [-10.89, 4.08, 48.54], [-1.25, 2.45, 47.46], [-8.19, 4.07, 46.94], [-6.74, 2.44, 47.0], [-2.88, 4.07, 46.59], [-10.17, 4.09, 45.89], [-4.01, 2.44, 45.98], [-0.1, 2.48, 45.34], [-7.42, 4.07, 45.0], [-6.02, 2.42, 45.01], [-1.73, 4.07, 44.66], [-3.19, 2.44, 43.75], [-4.72, 4.07, 43.81], [-10.37, 2.44, 43.42], [-8.84, 4.07, 43.49], [-7.38, 2.44, 42.58], [-0.37, 4.05, 42.22], [-1.77, 2.44, 42.24], [-5.75, 4.11, 41.89], [-9.67, 4.06, 41.16], [-4.52, 2.44, 41.3], [-8.44, 2.38, 40.57], [-1.12, 4.06, 40.22], [-2.52, 2.44, 40.24], [-6.82, 4.06, 39.88], [-5.35, 2.43, 38.97], [-3.82, 4.06, 39.04], [-9.47, 2.43, 38.65], [-11.01, 4.06, 38.71], [-1.17, 2.43, 37.81], [-8.17, 4.08, 37.45], [-6.78, 2.43, 37.47], [-2.79, 4.02, 37.12], [-10.18, 4.07, 36.4], [-4.02, 2.43, 36.53], [-0.1, 2.48, 35.79], [-7.42, 4.07, 35.45], [-6.02, 2.42, 35.47], [-1.73, 4.07, 35.12], [-3.19, 2.44, 34.21], [-4.72, 4.07, 34.27], [-10.37, 2.44, 33.88], [-8.84, 4.07, 33.94], [-7.38, 2.44, 33.04], [-0.37, 4.05, 32.68], [-1.77, 2.44, 32.7], [-5.71, 4.07, 32.34], [-9.62, 4.06, 31.69], [-4.48, 2.45, 31.91], [-8.48, 2.44, 31.03], [-1.1, 4.03, 30.7], [-2.61, 2.44, 30.81], [-6.88, 4.05, 30.2], [-5.29, 2.41, 29.15], [-3.83, 4.06, 29.62], [-9.48, 2.44, 29.03], [-11.21, 4.09, 29.06], [-0.99, 2.43, 28.16], [-8.01, 4.0, 28.14], [-6.85, 2.35, 27.7], [-2.86, 4.11, 27.72], [-3.99, 2.39, 27.43]], "largest_force_eV_per_A": 0.046}, "notes_on_the_results": {"warnings": ["Alone, the slab of Zr₃N₄ has states deep in its gap, as a face that isn't fully reconstructed does. Its bare levels, the dipole and the work may therefore be far from a real surface's, and so may the line-up where the crystals hardly bond."]}, "run_times": ["structure search with the learned potential PET-MAD and D3 (230 atoms): 654 s on 16 vCPUs (AMD EPYC).", "r²SCAN+rVV10 potentials and edges of a bulk crystal in our DFT code, 2 runs (5 to 28 atoms): 4 to 6 s each on 16 vCPUs (AMD EPYC).", "HSE06 band edges of a bulk crystal in our DFT code (5 atoms): 28 s on 16 vCPUs (AMD EPYC).", "HSE06 band edges of a bulk crystal in our DFT code (28 atoms): 8 s on 60 vCPUs (Intel Xeon).", "r²SCAN+rVV10 relaxation of a slab in our DFT code, 8 runs (90 to 230 atoms): 180 to 3,776 s each on 16 vCPUs (AMD EPYC, Intel Xeon).", "r²SCAN+rVV10 single point of a slab in our DFT code, 7 runs (90 to 230 atoms): 64 to 597 s each on 16 vCPUs (AMD EPYC, Intel Xeon)."]}